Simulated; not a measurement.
{"formula": "LaNiCu", "space_group": "Pmma", "property": "Bader charges", "method": {"name": "r²SCAN, with Bader's analysis of the density", "program": "our DFT code", "known_error": "In our tests on over 100 crystals, our DFT code's and VASP's mean charges of an element differed by 0.01 e in the median, and by about 0.3 e at most, in perchlorates, where our DFT code's match a calculation with all the electrons."}, "notes": ["A Bader charge is not an oxidation state: in a salt it's usually smaller, and in an alloy it also counts how the atoms share the space.", "Our own script averages the atoms' charges, and gives any maximum of the density on a bond between two like atoms of a non-metal or metalloid to those atoms.", "Electrons between the atoms, as in an electride, count as an atom's unless the density has a maximum there."], "structure": {"cell": {"a": 4.138, "b": 3.94, "c": 7.315}, "sites": [["La", "2e", 0.25, 0, 0.2338], ["Ni", "2f", 0.25, 0.5, 0.9205], ["Cu", "2f", 0.25, 0.5, 0.5894]], "relaxed_in": "r²SCAN", "starting_structure": "a guess, made by putting other elements into another crystal's structure, and relaxing or resizing it with learned potentials"}, "values": {"mean_charges_e": {"La": 1.42, "Ni": -0.79, "Cu": -0.63}, "mean_basin_volumes_Å3": {"La": 22.2, "Ni": 18.0, "Cu": 19.4}}, "ground_state": {"method": "r²SCAN", "program": "our DFT code", "energy_above_hull_meV_per_atom": 6, "magnetic_order": "none"}, "run_times": {"this_property": ["Our DFT code, r²SCAN single point with Bader charges (6 atoms, 720 k-points): 34 s on 4 vCPUs (AMD EPYC)."]}}